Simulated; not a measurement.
{"material": "I-42d AgAlSe₂(101) on P4₂/mnm TiO₂(110)", "family": "junctions of semiconductors and insulators", "design": {"substrate": "TiO2", "film": "AgAlSe2", "fit": 1}, "method": "One abrupt interface between two stoichiometric slabs in vacuum, at 0 K, with the film strained to the substrate. Indices are on the axes of each space group's standard setting. Each crystal was relaxed beforehand in r²SCAN+rVV10 in VASP. The learned potential PET-MAD ranked its faces and endings, and with D3 chose the arrangement, and but for magnetic metals and some other magnets set the film's thinning and inner displacements and each slab's far face, which DFT holds as they are. r²SCAN+rVV10 in our DFT code (PAW, 480 eV, dipole correction) relaxed up to 6 Å on each side of the interface, and the same atoms of each slab alone, for up to three pairs of endings. The values are those of the pair with the highest work of separation less the cost of its two cuts, which is the potential's less what the bare slabs gain in DFT. Band edges are those of the unstrained bulk crystals in HSE06, plus any spin–orbit shift from r²SCAN in VASP, lined up by the atoms' potentials in each slab's middle, and followed to the interface along any field there.", "check_against_measurements": {"summary": "The valence offsets were compared with published measurements on 103 pairs, whatever face was measured, and the conduction offsets on 40, many of them derived from measured gaps. They were 0.91 and 0.93 eV off (root mean square). Half of the valence offsets were within 0.38 eV, but 19 missed by over 1 eV, and the worst by 3.9 eV. Sorted afterwards, those with a face that is said to be made neutral by a partly filled plane, or with a warning of a field, did no better than predicting no change, and those with a gap of over 6 eV were about 1.2 eV off. The work and the dipole are unchecked. About a fifth of the library was added after this comparison: most of its magnets, ordered alloys and semimetals, every crystal of over 24 atoms, and those with Pr, Nd or a noble gas.", "properties": {"valence offset": {"bar": "missed, with a mean error in a change of 0.92 eV, against a bar of 0.35 and 1.76 for predicting no change", "least_change_taken_as_resolved": "0.95 eV"}, "conduction offset": {"bar": "missed, with a mean error in a change of 0.70 eV, against a bar of 0.35 and 1.42 for predicting no change", "least_change_taken_as_resolved": "0.95 eV"}}}, "known_limit": "Our DFT code often warns that a k-mesh, which is shifted off Γ, lacks the crystal's symmetry. For 107 bulk crystals with that warning, the HSE06 gaps were within 0.1 eV of VASP's. Its effect on the slabs is untested.", "warnings": ["Nothing tests how far the two crystals would react in time, or whether this interface could be grown. Other faces, endings or oxygen contents can give very different values."], "caution": "Some of these results are doubtful; see the notes after them.", "substrate": {"formula": "TiO2", "space_group": "P4_2/mnm", "lattice_lengths_A": [4.587, 4.587, 2.957], "face": "(110)", "cells_in_the_ending": 1, "outer_planes_before_relaxing": "O, Ti₂O₂ at 1.3 Å, O at 2.5 Å", "on_the_relaxed_bare_face": "each element's outermost atom lies at a depth of 0.0 Å for O and 1.1 Å for Ti", "hse06_gap_eV": 3.37, "r2scan_rvv10_gap_without_spin_orbit_coupling_eV": 2.21, "spin_orbit_coupling_included": false, "bare_ionisation_energy_eV": 8.07, "bare_electron_affinity_eV": 4.69}, "film": {"formula": "AgAlSe2", "space_group": "I-42d", "lattice_lengths_A": [5.976, 5.976, 10.875], "face": "(101)", "cells_in_the_ending": 1, "outer_planes_before_relaxing": "Se, Al at 0.5 Å, Se at 1.1 Å, Al at 1.8 Å", "on_the_relaxed_bare_face": "each element's outermost atom lies at a depth of 0.0 Å for Se, 1.1 Å for Al and 2.9 Å for Ag", "note": "The lattice lengths are the unstrained crystal's, and the bare levels the strained film's.", "hse06_gap_eV": 2.31, "r2scan_rvv10_gap_without_spin_orbit_coupling_eV": 1.78, "spin_orbit_coupling_included": true, "bare_ionisation_energy_eV": 6.46, "bare_electron_affinity_eV": 4.15}, "fit": "1 cell of AgAlSe₂(101) on 2 of TiO₂(110), with [010] along [001], in 38.4 Å² and 104 atoms; the film is strained by +4.6% and −1.0% in the plane and −1.4% along its normal", "values": {"valence_offset_eV": 2.71, "conduction_offset_eV": 1.65, "work_of_separation_J_per_m2": 0.88, "shortest_distance_across_A": 1.84, "interface_dipole_eV": 1.1, "alignment": "staggered (type II), with the lower conduction edge in TiO₂ and the higher valence edge in AgAlSe₂"}, "standard_errors": {"valence_offset_eV": 0.2, "conduction_offset_eV": 0.2, "interface_dipole_eV": 0.2}, "definitions": {"valence_offset_eV": "The film's valence edge less the substrate's.", "conduction_offset_eV": "The film's conduction edge less the substrate's.", "work_of_separation_J_per_m2": "The energy to part the interface into two relaxed slabs, with the film still strained.", "shortest_distance_across_A": "The shortest distance between an atom of the substrate and one of the film.", "interface_dipole_eV": "How far joining raises the film's levels against the substrate's, from where a common vacuum level puts them.", "standard_errors": "Rough allowances for tied endings, a field in a slab, charge in r²SCAN's bands or a semimetal's gap on the k-mesh. They aren't statistical, and leave out the method's own error."}, "search": ["the learned potential PET-MAD, with D3's dispersion, relaxed 32 placings of 2 pairs of endings, and has a work of separation of 1.10 J/m² for this one", "TiO₂ ends, before relaxing and in one cell of its face, in O, Ti₂O₂ at 1.3 Å, O at 2.5 Å", "AgAlSe₂ ends, before relaxing and in one cell of its face, in Se, Al at 0.5 Å, Se at 1.1 Å, Al at 1.8 Å"], "other_endings": ["in the same DFT with AgAlSe₂ ending in Ag, Se at 0.7 Å, Ag at 1.3 Å, Se at 2.2 Å, which ranks 0.32 J/m² behind: valence offset +1.75 eV, conduction offset +0.69 eV, dipole −0.11 eV and work of separation 0.56 J/m², with a bare ionisation energy of 6.21 eV for AgAlSe₂ and Ag–O nearest across (its joined cell's furthest atom, of Ag, moved 1.07 Å; less sure, for a rearranged bare slab)"], "bonding": "shortest distance across 1.84 Å (Al–O, the film's atom first); contacts within 1.17 times their covalent radii and 0.7 Å of both atoms' shortest: Al–O 5.2 per nm² at 1.84–1.95 Å, Se–Ti 2.6 per nm² at 2.57 Å", "structure": {"cell_A": [[-5.915, 0.0, 0.0], [-2.957, -6.488, 0.0], [0.0, 0.0, 53.76]], "symbols": "O Ti Ti O O O O Ti Ti O O O O Ti Ti O O O O Ti Ti O O O O Ti Ti O O O O Ti Ti O O O O Ti Ti O O O O Ti Ti O O O O Ti Ti O O O O Ti Ti O O O O Ti Ti O O O O Ti Ti O O O Ag Se Ag Se Al Se Al Se Ag Se Ag Se Al Se Al Se Ag Se Ag Se Al Se Al Se Ag Se Ag Se Al Se Al Se", "substrate_atoms": 72, "positions_from_the_learned_potential_A": [[-2.95, -0.0, 7.28], [-5.91, -3.24, 8.73], [-4.42, -6.48, 8.34], [-4.43, -4.46, 8.41], [-4.43, -2.03, 8.41], [-5.91, -6.48, 9.82], [-5.91, -3.25, 10.53], [-2.95, -0.0, 11.67], [-4.44, -3.24, 11.89], [-4.44, -1.3, 11.78], [-4.44, -5.19, 11.78], [-5.91, -3.24, 13.07], [-2.96, 0.0, 13.77], [-5.91, -3.24, 15.04], [-1.48, 0.0, 15.04], [-4.44, -4.51, 15.04], [-4.44, -1.97, 15.04], [-2.96, 0.0, 16.31], [-5.91, -3.24, 17.01], [-2.96, 0.0, 18.28], [-4.44, -3.24, 18.28], [-4.44, -1.27, 18.28], [-4.44, -5.22, 18.28], [-5.91, -3.24, 19.55], [-2.96, 0.0, 20.26], [-5.92, -3.23, 21.51], [-4.44, -6.46, 21.44], [-4.44, -4.52, 21.57], [-4.44, -1.98, 21.55], [-2.96, -0.06, 22.78], [-6.01, -3.2, 23.51], [-2.96, -0.07, 24.58], [-4.41, -3.2, 24.48], [-4.47, -1.24, 24.79], [-4.48, -5.22, 24.64], [-5.73, -3.29, 26.06], [-5.9, -0.0, 7.28], [-2.95, -3.24, 8.73], [-7.38, -6.48, 8.34], [-7.39, -4.46, 8.41], [-1.47, -2.03, 8.41], [-2.96, -6.48, 9.82], [-2.96, -3.25, 10.53], [-5.9, -0.0, 11.67], [-1.48, -3.24, 11.89], [-1.48, -1.3, 11.78], [-7.39, -5.19, 11.78], [-2.96, -3.24, 13.07], [0.0, 0.0, 13.77], [-2.96, -3.24, 15.04], [-4.44, 0.0, 15.04], [-7.39, -4.51, 15.04], [-1.48, -1.97, 15.04], [0.0, 0.0, 16.31], [-2.96, -3.24, 17.01], [0.0, 0.0, 18.28], [-7.39, -3.24, 18.28], [-1.48, -1.27, 18.28], [-7.39, -5.22, 18.28], [-2.96, -3.24, 19.55], [0.0, 0.0, 20.26], [-2.95, -3.2, 21.5], [-7.45, -6.45, 21.51], [-7.39, -4.52, 21.52], [-1.48, -1.96, 21.5], [-8.86, -6.47, 22.8], [-2.85, -3.21, 23.48], [-2.97, -6.37, 24.8], [-7.35, -3.24, 25.05], [-1.47, -1.23, 24.97], [-7.32, -5.24, 24.93], [-3.07, -3.31, 25.95], [-1.38, -2.9, 45.9], [-5.41, -4.37, 46.48], [-7.14, -5.7, 45.1], [-3.22, -1.75, 44.7], [-4.6, -3.76, 44.36], [-3.32, -5.69, 43.59], [-1.59, -1.21, 43.0], [-6.02, -3.05, 42.52], [-7.43, -5.12, 41.72], [-2.87, -0.66, 41.06], [-4.48, -2.67, 40.39], [-3.07, -4.78, 39.59], [-1.56, -0.17, 39.11], [-6.25, -2.16, 38.47], [-7.48, -4.15, 37.84], [-6.03, -6.02, 37.36], [-4.47, -1.64, 36.55], [-2.87, -3.66, 35.89], [-4.48, -5.68, 35.22], [-6.03, -1.3, 34.42], [-1.56, -3.18, 33.94], [-6.25, -5.17, 33.3], [-4.52, -0.67, 32.67], [-3.07, -2.54, 32.2], [-4.58, -4.57, 31.27], [-5.87, -0.11, 30.83], [-1.62, -2.07, 29.92], [-6.09, -4.14, 29.18], [-7.52, -6.07, 28.87], [-3.37, -1.46, 28.09], [-4.42, -3.55, 27.33], [-3.47, -5.87, 27.41]], "relaxed_positions_A": [[-2.95, -0.0, 7.28], [-5.91, -3.24, 8.73], [-4.42, -6.48, 8.34], [-4.43, -4.46, 8.41], [-4.43, -2.03, 8.41], [-5.91, -6.48, 9.82], [-5.91, -3.25, 10.53], [-2.95, -0.0, 11.67], [-4.44, -3.24, 11.89], [-4.44, -1.3, 11.78], [-4.44, -5.19, 11.78], [-5.91, -3.24, 13.07], [-2.96, 0.0, 13.77], [-5.91, -3.24, 15.04], [-1.48, 0.0, 15.04], [-4.44, -4.51, 15.04], [-4.44, -1.97, 15.04], [-2.96, 0.0, 16.31], [-5.91, -3.24, 17.01], [-2.96, 0.0, 18.28], [-4.44, -3.24, 18.28], [-4.44, -1.27, 18.28], [-4.44, -5.22, 18.28], [-5.91, -3.24, 19.55], [-2.96, 0.0, 20.26], [-5.96, -3.26, 21.54], [-4.44, -6.47, 21.47], [-4.44, -4.51, 21.56], [-4.44, -1.98, 21.55], [-2.97, -0.05, 22.79], [-6.0, -3.22, 23.51], [-2.95, -0.03, 24.6], [-4.4, -3.2, 24.51], [-4.47, -1.24, 24.8], [-4.47, -5.23, 24.65], [-5.72, -3.28, 26.07], [-5.9, -0.0, 7.28], [-2.95, -3.24, 8.73], [-7.38, -6.48, 8.34], [-7.39, -4.46, 8.41], [-1.47, -2.03, 8.41], [-2.96, -6.48, 9.82], [-2.96, -3.25, 10.53], [-5.9, -0.0, 11.67], [-1.48, -3.24, 11.89], [-1.48, -1.3, 11.78], [-7.39, -5.19, 11.78], [-2.96, -3.24, 13.07], [0.0, 0.0, 13.77], [-2.96, -3.24, 15.04], [-4.44, 0.0, 15.04], [-7.39, -4.51, 15.04], [-1.48, -1.97, 15.04], [0.0, 0.0, 16.31], [-2.96, -3.24, 17.01], [0.0, 0.0, 18.28], [-7.39, -3.24, 18.28], [-1.48, -1.27, 18.28], [-7.39, -5.22, 18.28], [-2.96, -3.24, 19.55], [0.0, 0.0, 20.26], [-2.97, -3.21, 21.52], [-7.47, -6.49, 21.55], [-7.39, -4.52, 21.52], [-1.48, -1.97, 21.49], [-8.87, -6.48, 22.8], [-2.85, -3.21, 23.49], [-2.97, -6.42, 24.93], [-7.35, -3.24, 25.04], [-1.48, -1.25, 24.98], [-7.31, -5.24, 24.94], [-3.08, -3.32, 25.96], [-1.38, -2.9, 45.95], [-5.41, -4.37, 46.53], [-7.14, -5.69, 45.14], [-3.22, -1.74, 44.75], [-4.6, -3.75, 44.41], [-3.32, -5.69, 43.63], [-1.59, -1.21, 43.05], [-6.02, -3.04, 42.56], [-7.43, -5.12, 41.76], [-2.87, -0.65, 41.1], [-4.48, -2.66, 40.43], [-3.07, -4.78, 39.63], [-1.56, -0.16, 39.15], [-6.25, -2.15, 38.51], [-7.48, -4.14, 37.89], [-6.03, -6.01, 37.41], [-4.47, -1.64, 36.6], [-2.87, -3.66, 35.94], [-4.48, -5.67, 35.27], [-6.03, -1.3, 34.47], [-1.56, -3.17, 33.99], [-6.25, -5.16, 33.35], [-4.52, -0.66, 32.72], [-3.07, -2.53, 32.24], [-4.58, -4.56, 31.34], [-5.86, -0.1, 30.84], [-1.56, -2.1, 30.06], [-6.05, -4.16, 29.19], [-7.46, -6.11, 28.92], [-3.3, -1.49, 28.15], [-4.43, -3.52, 27.36], [-3.41, -5.89, 27.4]], "largest_force_eV_per_A": 0.056}, "notes_on_the_results": {"warnings": ["The slab of TiO₂ carries a field, by which its levels are put 0.24 eV lower at the interface than in its middle. The values are less sure for that.", "The slab of AgAlSe₂ carries a field, by which its levels are put 0.13 eV higher at the interface than in its middle. The values are less sure for that.", "In r²SCAN's narrower gaps the two crystals' bands overlap, so charge that passes between them may make the offsets too small."]}, "run_times": ["structure search with the learned potential PET-MAD and D3 (104 atoms): 282 s on 16 vCPUs (AMD EPYC).", "r²SCAN+rVV10 potentials and edges of a bulk crystal in our DFT code, 2 runs (6 to 8 atoms): 4 to 6 s each on 16 vCPUs (AMD EPYC).", "HSE06 band edges of a bulk crystal in our DFT code, 2 runs (6 to 8 atoms): 6 to 9 s each on 16 vCPUs (AMD EPYC).", "r²SCAN+rVV10 relaxation of a slab in our DFT code, 5 runs (32 to 104 atoms): 31 to 815 s each on 16 vCPUs (AMD EPYC, Intel Xeon).", "r²SCAN+rVV10 single point of a slab in our DFT code, 5 runs (32 to 104 atoms): 17 to 185 s each on 16 vCPUs (AMD EPYC)."]}